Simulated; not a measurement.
{"material": "Fm-3m Al(110) on P-1 Te₃SeO₈(001)", "family": "metals on semiconductors and insulators", "design": {"substrate": "Te3SeO8", "film": "Al", "fit": 1}, "method": "One abrupt interface between two stoichiometric slabs in vacuum, at 0 K, with the film strained to the substrate. Indices are on the axes of each space group's standard setting. Each crystal was relaxed beforehand in r²SCAN+rVV10 in VASP. The learned potential PET-MAD ranked its faces and endings, and with D3 chose the arrangement, and but for magnetic metals and some other magnets set the film's thinning and inner displacements and each slab's far face, which DFT holds as they are. r²SCAN+rVV10 in our DFT code (PAW, 480 eV, dipole correction) relaxed up to 6 Å on each side of the interface, and the same atoms of each slab alone, for up to three pairs of endings. The values are those of the pair with the highest work of separation less the cost of its two cuts, which is the potential's less what the bare slabs gain in DFT. Band edges are those of the unstrained bulk crystals in HSE06, plus any spin–orbit shift from r²SCAN in VASP, lined up by the atoms' potentials in each slab's middle, and followed to the interface along any field there.", "check_against_measurements": {"summary": "The barriers were compared with published measurements on 249 pairs, whatever face was measured and with a pair's two barriers related by its measured gap, and were 0.45 eV off for electrons and 0.53 for holes (root mean square), with the largest misses on wide gaps. Their differences between two substrates under one metal beat predicting none, though for electrons only narrowly without the gaps of over 5 eV, but those between two metals on one substrate didn't: they were 0.44 eV off against 0.38, though 70% of those measured at 0.2 eV or more had the right sign. The works were compared with those of 62 pairs, mostly from liquid drops on ceramics or glass and then raised by 28% (the median by which the solid metals' calculated surface energies exceed their liquids' measured surface tensions), and were 0.76 J/m² too high on average, most of all on nitrides, SiC and diamond, and their differences were worse than predicting none (1.04 against 0.54 J/m²). The dipole is unchecked. Where two metals' barriers were calculated to differ by 0.65 eV or more, the measured difference was typically a third of that, so a ranking of metals is the calculation's, and may not hold in real contacts. The 25 electron barriers that were calculated at 0.6 eV or less, with 1.5 eV or more for holes, were 0.5 eV too low on average. About a fifth of the library was added after this comparison: most of its magnets, ordered alloys and semimetals, every crystal of over 24 atoms, and those with Pr, Nd or a noble gas. Eleven electron barriers with those metals, seven of them Cr's, were then 0.77 eV off, or 0.43 without Cr on BN, which was 2.2 eV too low. Three more were stopped unfinished.", "properties": {"electron barrier": {"bar": "missed, with an error in a change of substrate of 0.63 eV, against a bar of 0.40 and 1.31 for predicting no change", "least_change_taken_as_resolved": "0.65 eV"}, "hole barrier": {"bar": "missed, with an error in a change of substrate of 0.80 eV, against a bar of 0.40 and 1.71 for predicting no change", "least_change_taken_as_resolved": "0.8 eV"}}, "failed": {"a barrier's change between two metals on one substrate": "an error of 0.44 eV, against a bar of 0.40 and 0.38 for predicting no change", "work of separation": "an error in a change of 1.04 J/m², against a bar of 0.45 and 0.54 for predicting no change"}}, "known_limit": "Against measurements of liquid metals on crystals with a gap, this method's works of separation did worse than predicting no change. They are those of ideal, clean faces, and can be many times the measured ones, above all on diamond, SiC and nitrides.", "warnings": ["Nothing tests how far the two crystals would react in time, or whether this interface could be grown. Other faces, endings or oxygen contents can give very different values."], "caution": "Some of these results are doubtful; see the notes after them.", "substrate": {"formula": "Te3SeO8", "space_group": "P-1", "lattice_lengths_A": [4.82, 6.884, 11.48], "face": "(001)", "cells_in_the_ending": 1, "outer_planes_before_relaxing": "SeO, O at 0.8 Å, TeO₂ at 1.5 Å, TeO₂ at 2.8 Å", "on_the_relaxed_bare_face": "each element's outermost atom lies at a depth of 0.0 Å for O, 0.2 Å for Se and 1.3 Å for Te", "hse06_gap_eV": 3.92, "r2scan_rvv10_gap_without_spin_orbit_coupling_eV": 3.23, "spin_orbit_coupling_included": true, "bare_ionisation_energy_eV": 6.85, "bare_electron_affinity_eV": 2.93}, "film": {"formula": "Al", "space_group": "Fm-3m", "lattice_lengths_A": [3.978, 3.978, 3.978], "face": "(110)", "cells_in_the_ending": 1, "outer_planes_before_relaxing": "Al, Al at 1.4 Å, Al at 2.8 Å", "note": "The lattice lengths are the unstrained crystal's, and the bare levels the strained film's.", "bare_work_function_eV": 4.33}, "fit": "8 cells of Al(110) on 3 of Te₃SeO₈(001), with [1-1-1] along [1-10], in 93.4 Å² and 216 atoms; the film is strained by +5.0% and −0.5% in the plane and −1.1% along its normal", "values": {"electron_barrier_eV": 0.71, "hole_barrier_eV": 3.2, "work_of_separation_J_per_m2": 0.67, "shortest_distance_across_A": 1.78, "interface_dipole_eV": 0.69}, "standard_errors": {}, "definitions": {"electron_barrier_eV": "The substrate's conduction edge less the Fermi level.", "hole_barrier_eV": "The Fermi level less the substrate's valence edge.", "work_of_separation_J_per_m2": "The energy to part the interface into two relaxed slabs, with the film still strained.", "shortest_distance_across_A": "The shortest distance between an atom of the substrate and one of the film.", "interface_dipole_eV": "How far joining raises the film's levels against the substrate's, from where a common vacuum level puts them."}, "search": ["the learned potential PET-MAD, with D3's dispersion, relaxed 32 placings, and has a work of separation of 0.80 J/m² for this one", "Te₃SeO₈ ends, before relaxing and in one cell of its face, in SeO, O at 0.8 Å, TeO₂ at 1.5 Å, TeO₂ at 2.8 Å"], "other_endings": [], "bonding": "shortest distance across 1.78 Å (Al–O, the film's atom first); contacts within 1.17 times their covalent radii and 0.7 Å of both atoms' shortest: Al–O 3.2 per nm² at 1.78–1.85 Å, Al–Se 1.1 per nm² at 2.56 Å", "structure": {"cell_A": [[-2.445, 6.462, 0.0], [-12.014, -6.462, 0.0], [0.0, 0.0, 48.0]], "symbols": "O Se O Te O O Te O O Te O O O O Te O O Te O O Te O Se O O Se O Te O O Te O O Te O O O O Te O O Te O O Te O Se O O Se O Te O O Te O O Te O O O O Te O O Te O O Te O Se O O Se O Te O O Te O O Te O O O O Te O O Te O O Te O Se O O Se O Te O O Te O O Te O O O O Te O O Te O O Te O Se O O Se O Te O O Te O O Te O O O O Te O O Te O O Te O Se O Al Al Al Al Al Al Al Al Al Al Al Al Al Al Al Al Al Al Al Al Al Al Al Al Al Al Al Al Al Al Al Al Al Al Al Al Al Al Al Al Al Al Al Al Al Al Al Al Al Al Al Al Al Al Al Al Al Al Al Al Al Al Al Al Al Al Al Al Al Al Al Al", "substrate_atoms": 144, "positions_from_the_learned_potential_A": [[-7.84, 0.98, 6.92], [-6.61, 2.13, 7.19], [-7.49, 3.5, 7.75], [-4.06, -0.38, 8.28], [-4.91, 5.04, 8.32], [-5.84, 1.57, 8.59], [-3.92, 3.76, 9.57], [-8.36, 0.81, 9.71], [-5.01, -1.3, 9.83], [-6.82, 1.0, 10.92], [-7.3, 2.85, 10.97], [-4.78, 4.71, 11.14], [-7.95, 0.48, 12.39], [-5.4, 2.31, 12.51], [-5.91, 4.14, 12.59], [-5.28, 0.02, 13.68], [-4.37, 4.36, 13.78], [-8.82, 1.39, 13.95], [-6.88, 3.56, 14.9], [-7.82, 0.09, 15.15], [-3.85, 5.53, 15.2], [-5.25, 1.63, 15.79], [-6.14, 3.0, 16.34], [-4.89, 4.16, 16.58], [-2.83, 5.75, 18.09], [-8.77, 0.44, 18.34], [-4.85, 1.82, 18.89], [-3.87, 4.38, 19.47], [-7.09, 3.36, 19.52], [-3.22, -0.11, 19.77], [-6.1, 2.06, 20.73], [-3.35, 5.55, 20.9], [-4.81, 3.43, 21.0], [-4.19, -0.69, 22.08], [-4.7, 1.14, 22.16], [-6.97, 2.97, 22.28], [-2.99, 5.27, 23.56], [-7.61, 0.59, 23.77], [-8.13, 2.43, 23.7], [-5.17, 4.95, 24.92], [-6.61, 2.72, 25.02], [-1.3, -0.17, 25.1], [-4.35, 1.94, 26.13], [-5.12, -1.45, 26.45], [-6.01, 3.94, 26.35], [-2.47, 0.28, 27.12], [-8.52, 1.08, 27.52], [-7.29, 2.2, 28.15], [-3.02, 0.98, 6.92], [-1.79, 2.13, 7.19], [-2.67, 3.5, 7.75], [-13.7, -0.38, 8.28], [-12.1, -1.42, 8.32], [-1.02, 1.57, 8.59], [-11.11, -2.7, 9.57], [-3.54, 0.81, 9.71], [-2.64, 5.16, 9.83], [-2.0, 1.0, 10.92], [-2.48, 2.85, 10.97], [-11.97, -1.75, 11.14], [-3.13, 0.48, 12.39], [-12.6, -4.15, 12.51], [-13.1, -2.32, 12.59], [-0.46, 0.02, 13.68], [-11.56, -2.11, 13.78], [-4.0, 1.39, 13.95], [-2.06, 3.56, 14.9], [-3.0, 0.09, 15.15], [-11.05, -0.93, 15.2], [-12.44, -4.83, 15.79], [-1.32, 3.0, 16.34], [-12.09, -2.3, 16.58], [-10.02, -0.71, 18.09], [-3.95, 0.44, 18.34], [-12.05, -4.64, 18.89], [-11.06, -2.08, 19.47], [-2.27, 3.36, 19.52], [-12.86, -0.11, 19.77], [-1.28, 2.06, 20.73], [-10.55, -0.91, 20.9], [-12.01, -3.03, 21.0], [-13.83, -0.69, 22.08], [-11.89, -5.32, 22.16], [-2.15, 2.97, 22.28], [-10.07, -1.28, 23.55], [-2.76, 0.64, 23.74], [-3.21, 2.5, 23.81], [-12.16, -1.9, 24.66], [-1.76, 2.66, 25.06], [-11.11, -0.27, 25.08], [-11.36, -4.13, 26.64], [-2.93, 4.87, 26.23], [-13.14, -2.29, 26.35], [-12.45, -0.37, 26.53], [-3.72, 1.34, 27.59], [-2.88, 2.76, 28.19], [-10.22, -5.48, 6.92], [-8.98, -4.33, 7.19], [-9.87, -2.97, 7.75], [-8.88, -0.38, 8.28], [-7.28, -1.42, 8.32], [-10.66, 1.57, 8.59], [-6.29, -2.7, 9.57], [-10.73, -5.66, 9.71], [-9.83, -1.3, 9.83], [-11.64, 1.0, 10.92], [-9.68, -3.61, 10.97], [-7.15, -1.75, 11.14], [-12.77, 0.48, 12.39], [-7.78, -4.15, 12.51], [-8.28, -2.32, 12.59], [-10.1, 0.02, 13.68], [-6.74, -2.11, 13.78], [-11.19, -5.07, 13.95], [-9.25, -2.9, 14.9], [-12.64, 0.09, 15.15], [-6.23, -0.93, 15.2], [-10.07, 1.63, 15.79], [-8.52, -3.46, 16.34], [-7.27, -2.3, 16.58], [-5.2, -0.71, 18.09], [-13.59, 0.44, 18.34], [-9.67, 1.82, 18.89], [-6.24, -2.08, 19.47], [-9.47, -3.1, 19.52], [-8.04, -0.11, 19.77], [-8.47, -4.4, 20.73], [-5.73, -0.91, 20.9], [-7.19, -3.03, 21.0], [-9.01, -0.69, 22.08], [-9.52, 1.14, 22.16], [-9.34, -3.5, 22.28], [-5.33, -1.25, 23.59], [-12.53, 0.58, 23.72], [-10.54, -3.99, 23.68], [-7.39, -1.78, 24.91], [-9.03, -3.81, 24.98], [-6.16, -0.26, 25.11], [-9.05, 1.91, 26.17], [-9.96, -1.45, 26.4], [-8.47, -2.57, 26.33], [-7.47, -0.15, 26.94], [-11.44, -5.18, 27.97], [-9.76, -5.1, 28.57], [-2.49, -1.1, 41.08], [-2.5, 1.33, 39.81], [-12.11, -4.32, 38.34], [-2.5, 1.33, 36.99], [-2.49, -1.09, 35.58], [-2.49, 1.33, 34.18], [-2.47, -1.12, 32.81], [-2.49, 1.3, 31.41], [-2.51, -1.15, 30.11], [-7.3, -2.71, 41.08], [-7.31, -0.29, 39.81], [-4.91, 0.52, 38.34], [-7.31, -0.28, 36.99], [-7.3, -2.7, 35.58], [-7.33, -0.29, 34.18], [-7.31, -2.69, 32.83], [-7.25, -0.23, 31.33], [-7.36, -2.69, 30.14], [-4.91, 0.52, 41.08], [-4.92, 2.95, 39.81], [-2.52, 3.75, 38.34], [-4.92, 2.95, 36.99], [-4.91, 0.53, 35.58], [-4.9, 2.94, 34.2], [-4.91, 0.5, 32.88], [-4.93, 2.89, 31.38], [-4.83, 0.45, 30.2], [-12.11, -4.33, 41.08], [-12.12, -1.9, 39.81], [-9.72, -1.09, 38.34], [-12.13, -1.9, 36.99], [-12.11, -4.32, 35.58], [-12.14, -1.9, 34.17], [-12.12, -4.34, 32.84], [-12.2, -1.87, 31.29], [-12.26, -4.21, 30.15], [-9.72, -1.1, 41.08], [-9.73, 1.33, 39.81], [-7.33, 2.14, 38.34], [-9.73, 1.33, 36.99], [-9.72, -1.09, 35.58], [-9.74, 1.34, 34.18], [-9.76, -1.07, 32.84], [-9.57, 1.37, 31.35], [-9.64, -1.16, 30.17], [-7.32, 2.14, 41.08], [-4.89, -1.9, 39.81], [-2.49, -1.09, 38.34], [-4.9, -1.9, 36.99], [-7.33, 2.14, 35.58], [-4.89, -1.91, 34.19], [-7.3, 2.14, 32.85], [-4.92, -1.97, 31.37], [-7.17, 2.19, 29.97], [-2.51, 3.75, 41.08], [-2.53, 6.18, 39.81], [-12.14, 0.52, 38.34], [-2.53, 6.18, 36.99], [-2.52, 3.76, 35.58], [-2.52, 6.17, 34.16], [-2.51, 3.76, 32.78], [-2.5, 6.15, 31.24], [-2.74, 3.56, 29.83], [-12.14, 0.52, 41.08], [-9.71, -3.52, 39.81], [-7.3, -2.71, 38.34], [-9.71, -3.52, 36.99], [-12.14, 0.53, 35.58], [-9.71, -3.51, 34.19], [-12.15, 0.53, 32.81], [-9.76, -3.54, 31.45], [-11.79, 0.51, 30.07]], "relaxed_positions_A": [[-7.84, 0.98, 6.92], [-6.61, 2.13, 7.19], [-7.49, 3.5, 7.75], [-4.06, -0.38, 8.28], [-4.91, 5.04, 8.32], [-5.84, 1.57, 8.59], [-3.92, 3.76, 9.57], [-8.36, 0.81, 9.71], [-5.01, -1.3, 9.83], [-6.82, 1.0, 10.92], [-7.3, 2.85, 10.97], [-4.78, 4.71, 11.14], [-7.95, 0.48, 12.39], [-5.4, 2.31, 12.51], [-5.91, 4.14, 12.59], [-5.28, 0.02, 13.68], [-4.37, 4.36, 13.78], [-8.82, 1.39, 13.95], [-6.88, 3.56, 14.9], [-7.82, 0.09, 15.15], [-3.85, 5.53, 15.2], [-5.25, 1.63, 15.79], [-6.14, 3.0, 16.34], [-4.89, 4.16, 16.58], [-2.83, 5.75, 18.09], [-8.77, 0.44, 18.34], [-4.85, 1.82, 18.89], [-3.87, 4.38, 19.47], [-7.09, 3.36, 19.52], [-3.22, -0.11, 19.77], [-6.1, 2.06, 20.73], [-3.35, 5.55, 20.9], [-4.81, 3.43, 21.0], [-4.19, -0.69, 22.08], [-4.7, 1.14, 22.16], [-6.97, 2.97, 22.28], [-2.96, 5.26, 23.54], [-7.57, 0.59, 23.74], [-8.09, 2.43, 23.74], [-5.12, 4.94, 24.96], [-6.58, 2.74, 24.97], [-1.27, -0.18, 25.1], [-4.31, 1.99, 26.07], [-5.09, -1.47, 26.42], [-5.97, 3.92, 26.35], [-2.39, 0.34, 27.0], [-8.49, 1.1, 27.51], [-7.24, 2.17, 28.13], [-3.02, 0.98, 6.92], [-1.79, 2.13, 7.19], [-2.67, 3.5, 7.75], [-13.7, -0.38, 8.28], [-12.1, -1.42, 8.32], [-1.02, 1.57, 8.59], [-11.11, -2.7, 9.57], [-3.54, 0.81, 9.71], [-2.64, 5.16, 9.83], [-2.0, 1.0, 10.92], [-2.48, 2.85, 10.97], [-11.97, -1.75, 11.14], [-3.13, 0.48, 12.39], [-12.6, -4.15, 12.51], [-13.1, -2.32, 12.59], [-0.46, 0.02, 13.68], [-11.56, -2.11, 13.78], [-4.0, 1.39, 13.95], [-2.06, 3.56, 14.9], [-3.0, 0.09, 15.15], [-11.05, -0.93, 15.2], [-12.44, -4.83, 15.79], [-1.32, 3.0, 16.34], [-12.09, -2.3, 16.58], [-10.02, -0.71, 18.09], [-3.95, 0.44, 18.34], [-12.05, -4.64, 18.89], [-11.06, -2.08, 19.47], [-2.27, 3.36, 19.52], [-12.86, -0.11, 19.77], [-1.28, 2.06, 20.73], [-10.55, -0.91, 20.9], [-12.01, -3.03, 21.0], [-13.83, -0.69, 22.08], [-11.89, -5.32, 22.16], [-2.15, 2.97, 22.28], [-10.05, -1.26, 23.55], [-2.75, 0.63, 23.72], [-3.21, 2.49, 23.82], [-12.13, -1.91, 24.68], [-1.74, 2.68, 25.01], [-11.09, -0.3, 25.13], [-11.39, -4.17, 26.51], [-2.87, 4.88, 26.21], [-13.11, -2.34, 26.35], [-12.39, -0.45, 26.58], [-3.68, 1.35, 27.52], [-2.87, 2.75, 28.16], [-10.22, -5.48, 6.92], [-8.98, -4.33, 7.19], [-9.87, -2.97, 7.75], [-8.88, -0.38, 8.28], [-7.28, -1.42, 8.32], [-10.66, 1.57, 8.59], [-6.29, -2.7, 9.57], [-10.73, -5.66, 9.71], [-9.83, -1.3, 9.83], [-11.64, 1.0, 10.92], [-9.68, -3.61, 10.97], [-7.15, -1.75, 11.14], [-12.77, 0.48, 12.39], [-7.78, -4.15, 12.51], [-8.28, -2.32, 12.59], [-10.1, 0.02, 13.68], [-6.74, -2.11, 13.78], [-11.19, -5.07, 13.95], [-9.25, -2.9, 14.9], [-12.64, 0.09, 15.15], [-6.23, -0.93, 15.2], [-10.07, 1.63, 15.79], [-8.52, -3.46, 16.34], [-7.27, -2.3, 16.58], [-5.2, -0.71, 18.09], [-13.59, 0.44, 18.34], [-9.67, 1.82, 18.89], [-6.24, -2.08, 19.47], [-9.47, -3.1, 19.52], [-8.04, -0.11, 19.77], [-8.47, -4.4, 20.73], [-5.73, -0.91, 20.9], [-7.19, -3.03, 21.0], [-9.01, -0.69, 22.08], [-9.52, 1.14, 22.16], [-9.34, -3.5, 22.28], [-5.31, -1.24, 23.56], [-12.49, 0.57, 23.74], [-10.5, -4.01, 23.72], [-7.35, -1.78, 24.93], [-8.99, -3.8, 24.96], [-6.14, -0.28, 25.12], [-9.0, 1.93, 26.14], [-9.92, -1.5, 26.37], [-8.42, -2.59, 26.34], [-7.45, -0.14, 26.89], [-11.46, -5.17, 27.91], [-9.76, -5.03, 28.47], [-2.49, -1.1, 41.03], [-2.5, 1.33, 39.75], [-12.11, -4.33, 38.29], [-2.51, 1.33, 36.94], [-2.49, -1.09, 35.52], [-2.5, 1.32, 34.14], [-2.48, -1.12, 32.76], [-2.54, 1.28, 31.4], [-2.57, -1.16, 30.05], [-7.3, -2.71, 41.03], [-7.31, -0.29, 39.75], [-4.91, 0.52, 38.29], [-7.32, -0.29, 36.94], [-7.3, -2.71, 35.52], [-7.33, -0.29, 34.14], [-7.32, -2.69, 32.77], [-7.29, -0.26, 31.36], [-7.33, -2.68, 30.04], [-4.91, 0.52, 41.03], [-4.92, 2.94, 39.75], [-2.52, 3.75, 38.29], [-4.92, 2.94, 36.94], [-4.91, 0.52, 35.52], [-4.91, 2.95, 34.16], [-4.9, 0.48, 32.83], [-4.94, 2.9, 31.41], [-4.89, 0.43, 30.19], [-12.11, -4.33, 41.03], [-12.13, -1.9, 39.75], [-9.72, -1.09, 38.29], [-12.13, -1.9, 36.94], [-12.12, -4.32, 35.52], [-12.12, -1.89, 34.12], [-12.1, -4.33, 32.8], [-12.17, -1.83, 31.28], [-12.31, -4.2, 30.12], [-9.72, -1.1, 41.03], [-9.73, 1.33, 39.75], [-7.33, 2.14, 38.29], [-9.73, 1.33, 36.94], [-9.72, -1.09, 35.52], [-9.74, 1.34, 34.13], [-9.74, -1.07, 32.77], [-9.58, 1.37, 31.33], [-9.65, -1.13, 30.09], [-7.33, 2.13, 41.03], [-4.9, -1.9, 39.75], [-2.49, -1.09, 38.29], [-4.9, -1.9, 36.94], [-7.33, 2.14, 35.52], [-4.89, -1.92, 34.15], [-7.32, 2.13, 32.8], [-4.92, -1.96, 31.4], [-7.15, 2.18, 29.97], [-2.52, 3.75, 41.03], [-2.53, 6.17, 39.75], [-12.14, 0.52, 38.29], [-2.53, 6.17, 36.94], [-2.52, 3.75, 35.52], [-2.53, 6.17, 34.1], [-2.51, 3.76, 32.72], [-2.52, 6.17, 31.24], [-2.8, 3.54, 29.83], [-12.14, 0.52, 41.03], [-9.71, -3.52, 39.75], [-7.3, -2.71, 38.29], [-9.71, -3.52, 36.94], [-12.14, 0.52, 35.52], [-9.71, -3.5, 34.13], [-12.13, 0.55, 32.75], [-9.73, -3.5, 31.42], [-11.8, 0.59, 29.98]], "largest_force_eV_per_A": 0.061}, "notes_on_the_results": {"warnings": ["The joined cell has rearranged, moving an atom of O in Te₃SeO₈ by 1.3 Å, and another search could end elsewhere."]}, "run_times": ["structure search with the learned potential PET-MAD and D3 (216 atoms): 1,025 s on 16 vCPUs (AMD EPYC).", "r²SCAN+rVV10 potentials and edges of a bulk crystal in our DFT code (24 atoms): 10 s on 16 vCPUs (AMD EPYC).", "HSE06 band edges of a bulk crystal in our DFT code (24 atoms): 25 s on 16 vCPUs (AMD EPYC).", "r²SCAN+rVV10 relaxation of a slab in our DFT code, 3 runs (72 to 216 atoms): 46 to 348 s each on 16 vCPUs (AMD EPYC).", "r²SCAN+rVV10 single point of a slab in our DFT code (216 atoms): 268 s on 60 vCPUs (AMD EPYC).", "r²SCAN+rVV10 single point of a slab in our DFT code, 2 runs (72 to 144 atoms): 38 to 317 s each on 16 vCPUs (AMD EPYC)."]}